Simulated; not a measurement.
{"formula": "BaNb2O4", "space_group": "Pbcm", "property": "Seebeck coefficient against doping and temperature", "of": {"carriers": "holes"}, "method": {"name": "Boltzmann equation at a constant relaxation time, on r²SCAN's bands with spin–orbit coupling", "program": "The DFT code and BoltzTraP2 26.3.1", "known_error": "In our tests on 18 doped crystals with gaps under 1 eV in r²SCAN, it missed 76 measured coefficients by 24 μV/K in the median, and nine in ten by under 100. Our checks add no k-points between the lines that a note describes, so a value can occasionally be off by several times what they show, above all where many bands cross near an edge, as in a supercell."}, "notes": ["Each mass is that of one parabolic band with as many holes and the same conductivity or Seebeck coefficient. Those are of the holes alone, and count the undoped crystal's own among them.", "The values without an axis are for grains of all orientations side by side.", "While one sign of carrier conducts, the coefficient depends on how the relaxation time changes with energy, and not on its length. The second set of values has scattering in proportion to the density of states, which in doped crystals missed measurements by more, nearly always falling short, and sometimes had the wrong sign.", "The highest power factor is sought among the dopings of 10¹⁷ to 10²¹ per cm³ that give the coefficient the carriers' own sign, and leave the Fermi level within 0.5 eV of the gap.", "Doping only moves the Fermi level in the static crystal's bands, which is crude at 10²¹ per cm³. Phonon drag and polarons are left out, and whether the crystal can be so doped or so heated isn't calculated."], "caution": "Some of these results are doubtful; see the notes after them.", "values": {"net_doping_per_cm3": [1e+18, 1e+19, 1e+20, 1e+21], "seebeck_coefficient_microvolt_per_K": {"300 K": [422, 230, 81, 23], "600 K": [518, 322, 147, 50], "900 K": [448, 381, 198, 78]}, "seebeck_coefficient_with_scattering_by_density_of_states_microvolt_per_K": {"300 K": [370, 181, 43, -12], "600 K": [458, 262, 90, -8], "900 K": [481, 313, 129, 4]}, "seebeck_coefficient_by_axis_microvolt_per_K": {"a": {"300 K": [423, 232, 83, 30], "600 K": [522, 326, 151, 62], "900 K": [439, 388, 207, 94]}, "b": {"300 K": [418, 226, 76, -7], "600 K": [509, 313, 136, -11], "900 K": [461, 360, 173, -4]}, "c": {"300 K": [424, 232, 84, 32], "600 K": [523, 327, 153, 64], "900 K": [448, 390, 209, 94]}}, "conductivity_over_relaxation_time_1e18_per_ohm_m_s": {"300 K": [0.046, 0.45, 4.0, 24], "600 K": [0.041, 0.41, 3.7, 23], "900 K": [0.048, 0.36, 3.3, 22]}, "conductivity_over_relaxation_time_by_axis_1e18_per_ohm_m_s": {"a": {"300 K": [0.049, 0.48, 4.4, 29], "600 K": [0.044, 0.44, 4.1, 29], "900 K": [0.054, 0.4, 3.8, 28]}, "b": {"300 K": [0.045, 0.44, 3.7, 14], "600 K": [0.038, 0.37, 3.3, 12], "900 K": [0.041, 0.31, 2.8, 11]}, "c": {"300 K": [0.044, 0.44, 4.0, 28], "600 K": [0.041, 0.4, 3.8, 28], "900 K": [0.05, 0.37, 3.5, 27]}}, "undoped_seebeck_coefficient_microvolt_per_K": {"600 K": 309, "900 K": 180}, "undoped_seebeck_coefficient_with_scattering_by_density_of_states_microvolt_per_K": {"600 K": 771, "900 K": 503}, "undoped_seebeck_coefficient_by_axis_microvolt_per_K": {"a": {"600 K": 247, "900 K": 138}, "b": {"600 K": 438, "900 K": 269}, "c": {"600 K": 272, "900 K": 160}}, "undoped_conductivity_over_relaxation_time_1e18_per_ohm_m_s": {"600 K": 0.00076, "900 K": 0.028}, "undoped_conductivity_over_relaxation_time_by_axis_1e18_per_ohm_m_s": {"a": {"600 K": 0.00087, "900 K": 0.033}, "b": {"600 K": 0.00065, "900 K": 0.022}, "c": {"600 K": 0.00078, "900 K": 0.029}}, "undoped_carriers_of_each_sign_per_cm3": {"600 K": 1.3e+16, "900 K": 5.3e+17}, "fermi_level_below_the_valence_band_top_eV": {"300 K": [-0.06, 0.01, 0.12, 0.43], "600 K": [-0.18, -0.06, 0.1, 0.41], "900 K": [-0.31, -0.15, 0.06, 0.39]}, "conductivity_mass_in_electron_masses": {"300 K": [0.61, 0.62, 0.7, 1.2], "600 K": [0.69, 0.7, 0.76, 1.2], "900 K": [0.78, 0.79, 0.84, 1.3]}, "seebeck_mass_in_electron_masses": {"300 K": [0.57, 0.58, 0.61, 0.78], "600 K": [0.61, 0.61, 0.64, 0.84], "900 K": [0.65, 0.65, 0.68, 0.9]}, "highest_power_factor_over_relaxation_time_1e10_W_per_m_K2_s": {"300 K": 2.9, "600 K": 8.1, "900 K": 15}, "doping_at_that_power_factor_per_cm3": {"300 K": 4e+19, "600 K": 1e+20, "900 K": 3e+20}, "seebeck_coefficient_at_that_power_factor_microvolt_per_K": {"300 K": 131, "600 K": 135, "900 K": 134}, "gap_of_these_bands_eV": 0.96}, "structure": {"cell": {"a": 5.12, "b": 13.248, "c": 5.907}, "sites": [["Ba", "4d", 0.2085, 0.0038, 0.25], ["Nb", "4c", 0.3481, 0.25, 0], ["Nb", "4d", 0.1533, 0.748, 0.25], ["O", "4d", 0.4815, 0.6519, 0.25], ["O", "4d", 0.4882, 0.8451, 0.25], ["O", "8e", 0.0127, 0.1513, 0.5045]], "relaxed_in": "r²SCAN", "starting_structure": "a guess, made by putting other elements into another crystal's structure, and relaxing or resizing it with learned potentials"}, "ground_state": {"method": "r²SCAN", "program": "dft", "energy_above_hull_meV_per_atom": 44, "magnetic_order": "none"}, "notes_on_the_results": {"notes": ["The undoped crystal's own electrons and holes change the coefficient by 10 μV/K or more up to 10¹⁸ per cm³ at 900 K, and the second set's often at heavier doping and lower temperature too. Those values hang on the gap, and on giving electrons and holes the same relaxation time. r²SCAN usually makes a gap too narrow.", "The bands have a gap of 0.96 eV, against a gap of 0.96 eV without spin–orbit coupling.", "The sums count the calculated bands' states within 1.2 eV of the band edges, with BoltzTraP2's limit on the Fermi function's argument (fd._FD_XMAX) set to 60. For the second set, our script finds the mean squared velocity at each energy in bins of 0.005 meV, on up to eight randomly shifted k-meshes.", "BoltzTraP2 interpolated the bands from 810 k-points that symmetry leaves distinct, and misses further points near the edges by about 1 meV. The crystal's lattice planes lie up to 13.2 Å apart, so each k-point near a band edge was put on a line of 16 across the zone, at right angles to those planes. As a check, the sums were repeated with lines of half as many, and with a Fourier series that is smoother from one line to the next, each time with other random shifts. That changes the given tables of Seebeck coefficients and conductivities by 4% or less, with a coefficient's size taken as at least 86 μV/K and at most 500.", "The undoped values hang on the gap, and the coefficient above all on the assumption that electrons and holes have the same relaxation time. At 600 K they hold only for a perfect crystal, since a real one's defects can outnumber so few carriers. At 300 K so few carriers cross the gap that they aren't given.", "The remaining notes are on the crystal's structure and ground state.", "At its size, the gap in r²SCAN is typically 20 to 40% too narrow, by our tests, and can be under half the real one."]}, "run_times": {"this_property": ["r²SCAN+SOC single point with band energies, 3 runs (28 atoms, 48 k-points): from 56 s (bands at 27 k-points) to 3.8 min (bands at 142 k-points) on 16 vCPUs (Intel Xeon), summing to 6.7 min.", "r²SCAN+SOC single point with band energies, 4 runs (28 atoms, 48 k-points): from 1.9 min to 5.2 min (both of those: bands at 143 k-points) on 16 vCPUs (Intel Xeon), summing to 16 min.", "BoltzTraP2, band interpolation and Boltzmann transport, 3 runs (28 atoms, 18 bands): from 15 s (424 irreducible k-points) to 26 s (810 irreducible k-points) on 4 vCPUs, summing to 67 s.", "Together these used 6.2 vCPU-hours."]}}